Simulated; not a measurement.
{"formula": "InZrF5", "space_group": "P2_1/c", "property": "infrared spectrum", "method": {"name": "r²SCAN, from the harmonic vibrations at Γ and the Born charges", "program": "dft", "known_error": "In our tests of r²SCAN on 200 measured infrared and Raman lines of 41 crystals, half of the frequencies were within 1.6% and nine in ten within 7%, soft ones worst, but no intensity was compared with a measurement."}, "notes": ["By symmetry, the optical modes are 21Ag + 21Bg, seen in Raman spectra alone; and 20Au + 19Bu, seen in infrared spectra alone.", "Only a few kinds of bond are examined in naming a mode's motion, so it may also stretch others.", "The lines are at their harmonic, transverse frequencies. Stability away from Γ wasn't calculated. Intensities are areas, averaged over directions and for a mole of the formula as it's written. A relative one has the largest as 100, and is null where symmetry forbids the line. Brackets give the direction of the field that is absorbed. Only the main shares of the kinetic energy are given.", "The remaining notes are on the crystal's structure and ground state.", "The gap of a halide in r²SCAN is typically 25 to 35% too narrow, by our tests."], "caution": "Some of these results are doubtful; see the notes after them.", "structure": {"cell": {"a": 7.361, "b": 7.972, "c": 7.894, "beta": 113.61}, "sites": [["In", "4e", 0.0185, 0.0951, 0.3006], ["Zr", "4e", 0.4871, 0.663, 0.662], ["F", "4e", 0.195, 0.7104, 0.5963], ["F", "4e", 0.226, 0.2178, 0.6793], ["F", "4e", 0.324, 0.0086, 0.9395], ["F", "4e", 0.477, 0.7128, 0.929], ["F", "4e", 0.485, 0.5627, 0.2051]], "relaxed_in": "r²SCAN", "starting_structure": "a guess, made by putting other elements into another crystal's structure, and relaxing or resizing it with learned potentials"}, "values": {"infrared_active_lines": 39, "strongest_line_cm-1": 432, "its_intensity_km_per_mol": 807, "total_intensity_km_per_mol": 2960, "highest_polar_longitudinal_frequency_cm-1": 585, "lines": [{"frequency_cm-1": 22, "symmetry": "Bu (⊥ b)", "relative_intensity": 6, "raman_active": false, "kinetic_energy": "In 61%, F 21%, Zr 17%"}, {"frequency_cm-1": 22, "symmetry": "Au (∥ b)", "relative_intensity": 0, "raman_active": false, "kinetic_energy": "In 92%"}, {"frequency_cm-1": 24, "symmetry": "Bg", "relative_intensity": null, "raman_active": true, "kinetic_energy": "F 77%"}, {"frequency_cm-1": 31, "symmetry": "Ag", "relative_intensity": null, "raman_active": true, "kinetic_energy": "In 98%"}, {"frequency_cm-1": 38, "symmetry": "Ag", "relative_intensity": null, "raman_active": true, "kinetic_energy": "F 55%, In 37%"}, {"frequency_cm-1": 42, "symmetry": "Bg", "relative_intensity": null, "raman_active": true, "kinetic_energy": "In 94%"}, {"frequency_cm-1": 45, "symmetry": "Au (∥ b)", "relative_intensity": 0, "raman_active": false, "kinetic_energy": "In 69%, F 22%"}, {"frequency_cm-1": 46, "symmetry": "Ag", "relative_intensity": null, "raman_active": true, "kinetic_energy": "In 87%"}, {"frequency_cm-1": 49, "symmetry": "Ag", "relative_intensity": null, "raman_active": true, "kinetic_energy": "In 59%, F 39%"}, {"frequency_cm-1": 49, "symmetry": "Au (∥ b)", "relative_intensity": 4, "raman_active": false, "kinetic_energy": "In 74%"}, {"frequency_cm-1": 54, "symmetry": "Bg", "relative_intensity": null, "raman_active": true, "kinetic_energy": "In 95%"}, {"frequency_cm-1": 63, "symmetry": "Bu (⊥ b)", "relative_intensity": 8, "raman_active": false, "kinetic_energy": "In 75%, F 21%"}, {"frequency_cm-1": 69, "symmetry": "Bg", "relative_intensity": null, "raman_active": true, "kinetic_energy": "In 83%, F 17%"}, {"frequency_cm-1": 72, "symmetry": "Au (∥ b)", "relative_intensity": 1, "raman_active": false, "kinetic_energy": "F 84%, In 16%"}, {"frequency_cm-1": 74, "symmetry": "Bu (⊥ b)", "relative_intensity": 10, "raman_active": false, "kinetic_energy": "In 79%, F 18%"}, {"frequency_cm-1": 79, "symmetry": "Bg", "relative_intensity": null, "raman_active": true, "kinetic_energy": "F 92%"}, {"frequency_cm-1": 81, "symmetry": "Ag", "relative_intensity": null, "raman_active": true, "kinetic_energy": "F 85%"}, {"frequency_cm-1": 92, "symmetry": "Au (∥ b)", "relative_intensity": 0, "raman_active": false, "kinetic_energy": "F 94%"}, {"frequency_cm-1": 113, "symmetry": "Ag", "relative_intensity": null, "raman_active": true, "kinetic_energy": "F 72%, Zr 24%"}, {"frequency_cm-1": 118, "symmetry": "Au (∥ b)", "relative_intensity": 6, "raman_active": false, "kinetic_energy": "F 77%, Zr 22%"}, {"frequency_cm-1": 127, "symmetry": "Bu (⊥ b)", "relative_intensity": 2, "raman_active": false, "kinetic_energy": "F 95%"}, {"frequency_cm-1": 144, "symmetry": "Ag", "relative_intensity": null, "raman_active": true, "kinetic_energy": "F 64%, Zr 34%"}, {"frequency_cm-1": 146, "symmetry": "Au (∥ b)", "relative_intensity": 3, "raman_active": false, "kinetic_energy": "F 60%, Zr 38%"}, {"frequency_cm-1": 149, "symmetry": "Bg", "relative_intensity": null, "raman_active": true, "kinetic_energy": "F 69%, Zr 29%"}, {"frequency_cm-1": 151, "symmetry": "Bu (⊥ b)", "relative_intensity": 8, "raman_active": false, "kinetic_energy": "F 94%"}, {"frequency_cm-1": 164, "symmetry": "Bu (⊥ b)", "relative_intensity": 2, "raman_active": false, "kinetic_energy": "F 75%, Zr 25%"}, {"frequency_cm-1": 165, "symmetry": "Ag", "relative_intensity": null, "raman_active": true, "kinetic_energy": "F 57%, Zr 43%"}, {"frequency_cm-1": 166, "symmetry": "Bg", "relative_intensity": null, "raman_active": true, "kinetic_energy": "F 87%"}, {"frequency_cm-1": 172, "symmetry": "Au (∥ b)", "relative_intensity": 1, "raman_active": false, "kinetic_energy": "F 84%, Zr 15%"}, {"frequency_cm-1": 180, "symmetry": "Ag", "relative_intensity": null, "raman_active": true, "kinetic_energy": "F 71%, Zr 28%"}, {"frequency_cm-1": 180, "symmetry": "Bu (⊥ b)", "relative_intensity": 3, "raman_active": false, "kinetic_energy": "F 94%"}, {"frequency_cm-1": 183, "symmetry": "Ag", "relative_intensity": null, "raman_active": true, "kinetic_energy": "F 74%, Zr 26%"}, {"frequency_cm-1": 189, "symmetry": "Bg", "relative_intensity": null, "raman_active": true, "kinetic_energy": "F 88%"}, {"frequency_cm-1": 193, "symmetry": "Bu (⊥ b)", "relative_intensity": 8, "raman_active": false, "kinetic_energy": "F 95%"}, {"frequency_cm-1": 194, "symmetry": "Ag", "relative_intensity": null, "raman_active": true, "kinetic_energy": "F 92%"}, {"frequency_cm-1": 204, "symmetry": "Bg", "relative_intensity": null, "raman_active": true, "kinetic_energy": "F 84%, Zr 15%"}, {"frequency_cm-1": 212, "symmetry": "Au (∥ b)", "relative_intensity": 40, "raman_active": false, "kinetic_energy": "F 64%, Zr 36%"}, {"frequency_cm-1": 213, "symmetry": "Bu (⊥ b)", "relative_intensity": 31, "raman_active": false, "kinetic_energy": "F 70%, Zr 30%"}, {"frequency_cm-1": 230, "symmetry": "Bg", "relative_intensity": null, "raman_active": true, "kinetic_energy": "F 96%"}, {"frequency_cm-1": 232, "symmetry": "Ag", "relative_intensity": null, "raman_active": true, "kinetic_energy": "F 95%"}, {"frequency_cm-1": 243, "symmetry": "Ag", "relative_intensity": null, "raman_active": true, "kinetic_energy": "Zr 56%, F 43%"}, {"frequency_cm-1": 244, "symmetry": "Au (∥ b)", "relative_intensity": 2, "raman_active": false, "kinetic_energy": "F 98%"}, {"frequency_cm-1": 247, "symmetry": "Bu (⊥ b)", "relative_intensity": 1, "raman_active": false, "kinetic_energy": "F 95%"}, {"frequency_cm-1": 249, "symmetry": "Bg", "relative_intensity": null, "raman_active": true, "kinetic_energy": "F 55%, Zr 45%"}, {"frequency_cm-1": 260, "symmetry": "Au (∥ b)", "relative_intensity": 0, "raman_active": false, "kinetic_energy": "F 96%"}, {"frequency_cm-1": 261, "symmetry": "Bg", "relative_intensity": null, "raman_active": true, "kinetic_energy": "F 61%, Zr 38%"}, {"frequency_cm-1": 261, "symmetry": "Au (∥ b)", "relative_intensity": 0, "raman_active": false, "kinetic_energy": "F 91%"}, {"frequency_cm-1": 279, "symmetry": "Bu (⊥ b)", "relative_intensity": 7, "raman_active": false, "kinetic_energy": "F 74%, Zr 25%"}, {"frequency_cm-1": 290, "symmetry": "Ag", "relative_intensity": null, "raman_active": true, "kinetic_energy": "F 93%"}, {"frequency_cm-1": 291, "symmetry": "Bg", "relative_intensity": null, "raman_active": true, "kinetic_energy": "F 97%"}, {"frequency_cm-1": 292, "symmetry": "Bu (⊥ b)", "relative_intensity": 1, "raman_active": false, "kinetic_energy": "F 83%, Zr 17%"}, {"frequency_cm-1": 295, "symmetry": "Bu (⊥ b)", "relative_intensity": 11, "raman_active": false, "kinetic_energy": "F 70%, Zr 29%"}, {"frequency_cm-1": 299, "symmetry": "Bg", "relative_intensity": null, "raman_active": true, "kinetic_energy": "F 97%"}, {"frequency_cm-1": 300, "symmetry": "Au (∥ b)", "relative_intensity": 7, "raman_active": false, "kinetic_energy": "F 55%, Zr 45%"}, {"frequency_cm-1": 306, "symmetry": "Au (∥ b)", "relative_intensity": 2, "raman_active": false, "kinetic_energy": "F 84%, Zr 16%", "motion": "stretches Zr–F"}, {"frequency_cm-1": 320, "symmetry": "Bg", "relative_intensity": null, "raman_active": true, "kinetic_energy": "F 61%, Zr 38%"}, {"frequency_cm-1": 341, "symmetry": "Bu (⊥ b)", "relative_intensity": 0, "raman_active": false, "kinetic_energy": "F 99%", "motion": "stretches Zr–F"}, {"frequency_cm-1": 343, "symmetry": "Au (∥ b)", "relative_intensity": 0, "raman_active": false, "kinetic_energy": "F 99%"}, {"frequency_cm-1": 369, "symmetry": "Bu (⊥ b)", "relative_intensity": 6, "raman_active": false, "kinetic_energy": "F 89%", "motion": "stretches Zr–F"}, {"frequency_cm-1": 369, "symmetry": "Ag", "relative_intensity": null, "raman_active": true, "kinetic_energy": "F 99%"}, {"frequency_cm-1": 370, "symmetry": "Au (∥ b)", "relative_intensity": 6, "raman_active": false, "kinetic_energy": "F 88%", "motion": "stretches Zr–F"}, {"frequency_cm-1": 377, "symmetry": "Bg", "relative_intensity": null, "raman_active": true, "kinetic_energy": "F 97%", "motion": "stretches Zr–F"}, {"frequency_cm-1": 381, "symmetry": "Ag", "relative_intensity": null, "raman_active": true, "kinetic_energy": "F 98%", "motion": "stretches Zr–F"}, {"frequency_cm-1": 408, "symmetry": "Ag", "relative_intensity": null, "raman_active": true, "kinetic_energy": "F 97%", "motion": "stretches Zr–F"}, {"frequency_cm-1": 416, "symmetry": "Bg", "relative_intensity": null, "raman_active": true, "kinetic_energy": "F 92%", "motion": "stretches Zr–F"}, {"frequency_cm-1": 430, "symmetry": "Ag", "relative_intensity": null, "raman_active": true, "kinetic_energy": "F 71%, Zr 29%", "motion": "stretches Zr–F"}, {"frequency_cm-1": 431, "symmetry": "Bg", "relative_intensity": null, "raman_active": true, "kinetic_energy": "F 76%, Zr 24%", "motion": "stretches Zr–F"}, {"frequency_cm-1": 432, "symmetry": "Bu (⊥ b)", "relative_intensity": 100, "raman_active": false, "kinetic_energy": "F 61%, Zr 38%", "motion": "stretches Zr–F"}, {"frequency_cm-1": 435, "symmetry": "Au (∥ b)", "relative_intensity": 0, "raman_active": false, "kinetic_energy": "F 91%", "motion": "stretches Zr–F"}, {"frequency_cm-1": 442, "symmetry": "Ag", "relative_intensity": null, "raman_active": true, "kinetic_energy": "F 96%", "motion": "stretches Zr–F"}, {"frequency_cm-1": 445, "symmetry": "Bu (⊥ b)", "relative_intensity": 8, "raman_active": false, "kinetic_energy": "F 90%", "motion": "stretches Zr–F"}, {"frequency_cm-1": 445, "symmetry": "Au (∥ b)", "relative_intensity": 2, "raman_active": false, "kinetic_energy": "F 71%, Zr 29%", "motion": "stretches Zr–F"}, {"frequency_cm-1": 447, "symmetry": "Bg", "relative_intensity": null, "raman_active": true, "kinetic_energy": "F 77%, Zr 23%", "motion": "stretches Zr–F"}, {"frequency_cm-1": 457, "symmetry": "Au (∥ b)", "relative_intensity": 39, "raman_active": false, "kinetic_energy": "F 94%", "motion": "stretches Zr–F"}, {"frequency_cm-1": 459, "symmetry": "Bu (⊥ b)", "relative_intensity": 35, "raman_active": false, "kinetic_energy": "F 95%", "motion": "stretches Zr–F"}, {"frequency_cm-1": 460, "symmetry": "Bg", "relative_intensity": null, "raman_active": true, "kinetic_energy": "F 72%, Zr 28%", "motion": "stretches Zr–F"}, {"frequency_cm-1": 464, "symmetry": "Ag", "relative_intensity": null, "raman_active": true, "kinetic_energy": "F 92%", "motion": "stretches Zr–F"}, {"frequency_cm-1": 499, "symmetry": "Ag", "relative_intensity": null, "raman_active": true, "kinetic_energy": "F 98%", "motion": "stretches Zr–F"}, {"frequency_cm-1": 577, "symmetry": "Au (∥ b)", "relative_intensity": 2, "raman_active": false, "kinetic_energy": "F 97%", "motion": "stretches Zr–F"}, {"frequency_cm-1": 577, "symmetry": "Bu (⊥ b)", "relative_intensity": 1, "raman_active": false, "kinetic_energy": "F 96%", "motion": "stretches Zr–F"}, {"frequency_cm-1": 621, "symmetry": "Bg", "relative_intensity": null, "raman_active": true, "kinetic_energy": "F 99%", "motion": "stretches Zr–F"}]}, "ground_state": {"method": "r²SCAN", "program": "dft", "energy_above_hull_meV_per_atom": 6, "magnetic_order": "none"}, "notes_on_the_results": {"notes": ["The Born charges, as means over directions and each element's atoms, are 1.89 for In, 5.22 for Zr and −1.42 for F. A line's dipole needn't follow from the mean Born charges, since their principal values run from 1.57 to 2.27 for In and from −2.62 to −0.64 for F.", "The polar mode at 22 cm⁻¹ is so soft that a small error in the forces would move it far."]}, "run_times": {"this_property": ["r²SCAN DFPT Γ-point phonons, permittivity and Born charges with their ground state (28 atoms, 3×3×3 k-mesh, further k-points of its own for the field's response): 58 s on 16 vCPUs (AMD EPYC)."]}}